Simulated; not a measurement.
{"formula": "FrCuF5", "space_group": "Immm", "property": "phonon spectrum", "method": {"name": "harmonic phonons by finite displacements in r²SCAN", "program": "Our DFT code for the forces and phonopy 4.13 for the interpolation, with our own scripts for the force constants and sums", "known_error": "In our tests of r²SCAN, 11 of 136 crystals with a measured structure had an imaginary mode, and in 7 crystals whose lowest mode was at 20i to 73i cm⁻¹, VASP's lay within 9 cm⁻¹ of it."}, "notes": ["The force constants are from frozen waves at 6 distinct wavevectors, on a superlattice that is at least 7 Å across. One further wave was calculated apart, and the interpolation doesn't use it.", "Its magnetic state has less symmetry than its space group, as has any distortion that comes with it, which can split modes, and where it makes two kinds of one named point, the softer is listed.", "The LO–TO splitting is from Born charges and ε∞ found by perturbation theory in our DFT code with PBEsol+U, on the crystal as relaxed in PBEsol+U, with a U of 7 eV on Cu, so the longitudinal modes and the highest frequency are less sure than the rest.", "The optical frequencies at Γ are without the shift of the longitudinal modes.", "A negative frequency is an imaginary one.", "Wavevectors q are in the reciprocal axes of the conventional cell.", "The vibrations are calculated without spin–orbit coupling, which can shift them with such heavy atoms.", "The remaining notes are on the crystal's structure and ground state.", "Nearly all the compounds of Fr from which the hull is built are copies of like elements' compounds, so a missing competing phase is likelier than usual.", "r²SCAN can choose the wrong magnetic order, or give one to a crystal that really has none."], "caution": "Some of these results are doubtful; see the notes after them.", "values": {"has_imaginary_modes": null, "highest_frequency_cm-1": 687, "optical_frequencies_at_gamma_cm-1": [56, 61, 75, 87, 171, 175, 205, 205, 212, 289, 302, 308, 317, 390, 505, 554, 658, 658], "highest_longitudinal_frequency_at_gamma_cm-1": 678, "frequencies_at_zone_boundary_cm-1": {"q = (0, 0, 1)": [22, 30, 42, 66, 72, 77, 89, 165, 169, 206, 208, 211, 290, 308, 311, 322, 391, 493, 550, 676, 677], "q = (1/2, 1/2, 0)": [30, 41, 57, 67, 68, 87, 108, 112, 167, 209, 246, 252, 284, 302, 302, 316, 353, 500, 552, 665, 666], "q = (1/2, 0, 1/2)": [31, 36, 59, 68, 73, 86, 108, 111, 169, 209, 246, 247, 284, 298, 303, 317, 355, 499, 552, 666, 667], "q = (0, 1/2, 1/2)": [35, 37, 54, 54, 62, 79, 88, 166, 172, 206, 207, 212, 290, 299, 309, 324, 390, 500, 552, 659, 687]}, "dispersion_cm-1": {"(ζ, 0, 0)": {"ζ = 0": [0, 0, 0, 56, 61, 75, 87, 171, 175, 205, 205, 212, 302, 305, 308, 317, 431, 505, 554, 658, 658], "ζ = 1/4*": [-12, 19, 19, 60, 60, 66, 84, 123, 126, 208, 232, 235, 299, 299, 312, 312, 450, 495, 556, 661, 662], "ζ = 1/2*": [27, 37, 57, 68, 73, 83, 109, 112, 168, 209, 246, 247, 284, 299, 303, 318, 355, 498, 552, 666, 667], "ζ = 3/4*": [14, 23, 42, 56, 59, 63, 84, 128, 129, 210, 231, 234, 302, 303, 311, 315, 446, 496, 551, 667, 667], "ζ = 1": [22, 30, 42, 66, 72, 77, 89, 165, 169, 206, 208, 211, 290, 308, 311, 322, 391, 493, 550, 676, 677]}, "(0, ζ, 0)": {"ζ = 0": [0, 0, 0, 56, 61, 87, 94, 171, 175, 205, 205, 212, 289, 302, 308, 318, 390, 505, 554, 658, 678], "ζ = 1/4*": [19, 23, 34, 54, 62, 86, 88, 170, 174, 205, 206, 212, 289, 300, 309, 321, 390, 502, 553, 662, 679], "ζ = 1/2*": [32, 35, 54, 58, 66, 74, 86, 168, 171, 205, 207, 212, 290, 300, 310, 325, 391, 497, 551, 670, 680], "ζ = 3/4*": [27, 40, 46, 62, 70, 74, 87, 166, 169, 205, 208, 212, 290, 306, 309, 325, 391, 494, 550, 675, 678], "ζ = 1": [22, 30, 42, 66, 72, 77, 89, 165, 169, 206, 208, 211, 290, 308, 311, 322, 391, 493, 550, 676, 677]}, "(0, 0, ζ)": {"ζ = 0": [0, 0, 0, 56, 75, 75, 87, 171, 175, 205, 205, 212, 289, 302, 308, 317, 390, 505, 554, 658, 673], "ζ = 1/4*": [9, 15, 26, 57, 73, 76, 89, 170, 174, 205, 206, 212, 289, 302, 308, 317, 390, 503, 554, 661, 673], "ζ = 1/2*": [16, 25, 44, 61, 69, 78, 92, 168, 172, 206, 207, 212, 289, 304, 309, 319, 390, 498, 553, 668, 674], "ζ = 3/4*": [20, 29, 45, 65, 70, 78, 91, 166, 170, 206, 208, 211, 290, 307, 311, 321, 391, 495, 551, 674, 676], "ζ = 1": [22, 30, 42, 66, 72, 77, 89, 165, 169, 206, 208, 211, 290, 308, 311, 322, 391, 493, 550, 676, 677]}}, "density_of_states": {"bin_width_cm-1": 40, "percent_of_modes": [10, 16, 10, 4, 2, 11, 3, 18, 1, 1, 2, 1, 5, 5, 0, 0, 9, 0], "percent_imaginary": 1.3}, "mean_frequency_cm-1": null, "zero_point_energy_meV_per_atom": null, "vibrational_entropy_J_per_K_mol_atoms": null, "isochoric_heat_capacity_J_per_K_mol_atoms": null}, "structure": {"cell": {"a": 3.929, "b": 7.058, "c": 8.531}, "sites": [["Fr", "2a", 0, 0, 0], ["Cu", "2c", 0.5, 0.5, 0], ["F", "2d", 0.5, 0, 0.5], ["F", "8l", 0, 0.1772, 0.355]], "relaxed_in": "r²SCAN", "starting_structure": "a guess, made by putting other elements into another crystal's structure, with its cell estimated from like compounds, by learned potentials and a fit to DFT's volumes"}, "ground_state": {"method": "r²SCAN", "program": "our DFT code", "energy_above_hull_meV_per_atom": 4, "magnetic_order": "antiferromagnetic"}, "notes_on_the_results": {"notes": ["It isn't settled whether any mode is imaginary. Although no mode is imaginary at the wavevectors that were calculated, the interpolation makes 1.3% of the modes between them imaginary, down to 33i cm⁻¹. Calculated directly at q = (1/5, 1/5, 0), where it gave 29i, the lowest mode is 17 cm⁻¹. At its other dips, calculated directly, the lowest mode is 36 cm⁻¹ at q = (1/4, 1/2, 1/2). The interpolation dips at q = (1/6, 0, 1/2) too, where there is no direct result.", "The zone's boundary is listed only where a wave doubles the cell. The softest mode there has 78% of its kinetic energy on Fr and 13% on F, and moves the atoms mostly along a. Fr moves furthest.", "The sums over the modes don't count as values, since they need every mode to be real, which is in doubt. With every imaginary mode, which is 1.3% of all, taken as a real one of the same size, the sums over the zone give a mean frequency of 255 cm⁻¹, a zero-point energy of 47.4 meV per atom, and at 298 K an entropy of 32.4 and a heat capacity of 21.1 J/(K·mol of atoms). The lowest gap in the spectrum runs from 175 to 205 cm⁻¹.", "The forces are those of its calculated antiferromagnetic order at 0 K.", "The dispersion's lines are in the reciprocal axes of the conventional cell, and run from Γ up to the wave that doubles the primitive cell. A point with * is interpolated, which is least sure for the lowest branches, and can make a real mode imaginary. At ζ = 0 the longitudinal modes have their shift for that direction. On a superlattice under 10 Å across, a low mode with * can be off by half or more, as one was in our test of HfVGe. The moments make some equivalent directions unlike. Each line is only one of those, and its indices don't say which. Here the interpolation may well make the lowest modes too soft.", "The remaining notes are on the crystal's structure and ground state.", "Without a U, the gap in r²SCAN of a compound with moments on an open d shell can be several times too narrow."]}, "run_times": {"this_property": ["Our DFT code, r²SCAN single point, 79 runs (spin-polarised): from 76 s (14 atoms, 252 k-points) to 50 min (70 atoms, 48 k-points) on 16 vCPUs, summing to 11 h.", "Our DFT code, r²SCAN single point, 11 runs (112 atoms, 32 k-points, spin-polarised): 12 to 20 min each on 32 vCPUs, summing to 2.7 h.", "Our DFT code, PBEsol+U single point, 8 runs (14 atoms, spin-polarised): from 8 s to 24 s (both of those: 30 k-points, light settings) on 4 vCPUs, summing to 2.4 min.", "Our DFT code, PBEsol+U single point, 2 runs (14 atoms, spin-polarised): 22 s (240 k-points) and 22 s (192 k-points) on 16 vCPUs (Intel Xeon).", "Our DFT code, PBEsol+U search for the lowest filling of the orbitals, 2 runs (14 atoms, spin-polarised, light settings): 5 s (15 k-points) and 29 s (12 k-points) on 4 vCPUs.", "Our DFT code, PBEsol+U relaxation (14 atoms, 75 k-points, spin-polarised, 5 steps): 1.8 min on 16 vCPUs (Intel Xeon).", "Our DFT code, PBEsol+U single point with band energies, 4 runs (14 atoms, 192 k-points, spin-polarised): from 8 s (bands at 15 k-points) to 1.9 min (bands at 170 k-points) on 16 vCPUs, summing to 2.7 min.", "Our DFT code, PBEsol+U DFPT permittivity and Born charges with their ground state, 2 runs (14 atoms, spin-polarised): 7.0 min (192 k-points, 768-point k-mesh for the field's response in a reduced basis) and 40 min (700 k-points, 1,960-point k-mesh for the field's response in a reduced basis) on 32 vCPUs.", "phonopy, phonon spectrum and thermal properties from given force constants (7 atoms): 2 s on 4 vCPUs (Intel Xeon).", "phonopy, phonon density of states from given force constants (7 atoms): 2 s on 4 vCPUs (Intel Xeon).", "phonopy, phonon dispersion from given force constants (7 atoms): 2 s on 4 vCPUs (Intel Xeon).", "Together these used 289 vCPU-hours."]}}